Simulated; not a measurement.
{"series": "Adsorption of the compounds MI4 on Si(100)-(2×1), with one OH and one H on each dimer, and every OH on the same side of the row", "what_changes": "the central atom M", "about": "These values are gathered from the members' own records, and the series may have further members that aren't given here. A pair of members is compared in the methods that have both. The methods disagree on it if two put it in opposite orders, each by more than any stated margin, and it's otherwise too close to tell if one is within that margin. Signs are counted likewise. A percentage is null where the mean size is within the margin. Agreement between methods doesn't show that they're right.", "quantities": [{"quantity": "adsorption energy, in eV", "methods_and_checks": ["Plane-wave PAW DFT, with one adsorbate in a periodic slab's cell. A learned potential proposed the poses, r²SCAN+rVV10 relaxed the best, and the other functionals took its lowest structure, which they relaxed again on metals and left as it was elsewhere, so another form may be lower in them. Each value is for the lowest structure found in which the adsorbate stays whole, counted from the clean slab and the free adsorbate, and is negative for binding. A member that reacted in every start, or in effect in its lowest structure, is missing. Reactions weren't searched for and no barrier was calculated, so a member with no remark on a lower product may be only metastable too. Members can also differ in their cell, as each one's coverage shows, and unlike surfaces in their slab's thickness and in how fully they're ended."], "members": [{"member": "SiI4", "note": "0.8 per nm²; hydrogen-bonded; counted from a metastable form of the clean slab; its class is unchecked against measurements", "r²SCAN+rVV10": -0.63, "rev-vdW-DF2": -0.62, "RPBE-D3": -0.63, "HSE06-D3": -0.89, "ωB97M-V": -0.72}, {"member": "TiI4", "note": "0.8 per nm²; Ti bonded to the surface's O at 2.20 Å, hydrogen-bonded; counted from a metastable form of the clean slab; its class is unchecked against measurements", "r²SCAN+rVV10": -0.78, "rev-vdW-DF2": -0.68, "RPBE-D3": -0.66, "HSE06-D3": -1.13, "ωB97M-V": -0.99}, {"member": "HfI4", "note": "0.8 per nm²; Hf bonded to the surface's O at 2.17 Å, hydrogen-bonded; counted from a metastable form of the clean slab; its class is unchecked against measurements", "r²SCAN+rVV10": -1.08, "rev-vdW-DF2": -0.97, "RPBE-D3": -0.87, "HSE06-D3": -1.46, "ωB97M-V": -1.32}], "agreement": {"margin": 0.05, "all methods": {"on_each_member's_sign": {"agree": 3, "disagree": 0}, "on_each_pair's_order": {"agree": 2, "disagree": 0, "too_close_to_tell": 1}}, "rev-vdW-DF2 against r²SCAN+rVV10": {"on_each_member's_sign": {"agree": 3, "disagree": 0}, "on_each_pair's_order": {"agree": 3, "disagree": 0}, "mean_difference": 0.0733, "mean_absolute_difference_as_percent_of_the_mean_size": 8.8, "mean_absolute_difference_in_changes_between_members_as_percent_of_their_mean_size": 22.2}, "RPBE-D3 against r²SCAN+rVV10": {"on_each_member's_sign": {"agree": 3, "disagree": 0}, "on_each_pair's_order": {"agree": 2, "disagree": 0, "too_close_to_tell": 1}, "mean_difference": 0.11, "mean_absolute_difference_as_percent_of_the_mean_size": 13.3, "mean_absolute_difference_in_changes_between_members_as_percent_of_their_mean_size": 46.7}, "HSE06-D3 against r²SCAN+rVV10": {"on_each_member's_sign": {"agree": 3, "disagree": 0}, "on_each_pair's_order": {"agree": 3, "disagree": 0}, "mean_difference": -0.33, "mean_absolute_difference_as_percent_of_the_mean_size": 39.8, "mean_absolute_difference_in_changes_between_members_as_percent_of_their_mean_size": 26.7}, "ωB97M-V against r²SCAN+rVV10": {"on_each_member's_sign": {"agree": 3, "disagree": 0}, "on_each_pair's_order": {"agree": 3, "disagree": 0}, "mean_difference": -0.18, "mean_absolute_difference_as_percent_of_the_mean_size": 21.7, "mean_absolute_difference_in_changes_between_members_as_percent_of_their_mean_size": 33.3}}}]}